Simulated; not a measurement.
{"title": "B dissolved in AuAl₂, between its sites and at its vacancies", "series": ["B in intermetallic compounds, at vacancies", "B in intermetallic compounds, between the sites", "Light impurities in AuAl₂, at Al vacancies", "Light impurities in AuAl₂, at Au vacancies", "Light impurities in AuAl₂, between the sites"], "method": "Plane-wave PAW DFT in VASP 6.6.1, in a neutral periodic cell of the ideal crystal, of fixed size, with no spin–orbit coupling. The supercells have no spin, though PBEsol tested the guest's main structures for a moment. The learned potentials PET-MAD-S 1.6 and PET-OMat-S 1.0 proposed structures and shaped the optimiser's steps, and give none of the values. r²SCAN relaxed them with quicker settings: a coarse 2×2×2 k-mesh, a smearing of 0.2 eV, a cutoff of 400 eV, and softer PAW datasets, some with fewer semicore shells. Those also gave the guest's force constants, by central differences with the host held still. Its final energies are single points at 500 eV, with the recommended or harder datasets, on a 5×5×5 mesh in the coarse mesh's density (Harris's energy), extrapolated from a smearing of 0.1 eV to none. For those each structure was given any symmetry that it had within 0.1 Å, and stretched to those datasets' lattice, which was relaxed at 800 eV. r²SCAN+rVV10, PBEsol and RPBE gave single points at those structures on the coarse mesh, stretched to each one's own lattice (for r²SCAN+rVV10 only to first order, by the pressure), and take r²SCAN's correction for the mesh and its force constants. Each relaxed its own gases and elements.", "search": "Each potential relaxed the guest from starts all over the crystal and within 2.8 Å of each vacancy, and shook the lowest forms. Forms with a neighbour of another element in the vacancy, and the guest at that neighbour's site, were also sought. r²SCAN screened the unlike low ones by single points, and relaxed the likeliest. A lower form can be missed, and the guest meets no other defect or guest. Twenty random cases were searched again, harder and from another seed but with the same potentials. They gave no lower interstitial, and one trap that was 0.04 eV lower. ", "definitions": "A solution energy is that of putting one guest atom in the crystal, in the lowest form found, and is positive where that costs energy. It's static unless it has the zero-point energies, of the guest and the gas alone. At a vacancy the guest may take the empty site or lie beside it, and the removed atom joins its own pure element (face-centred cubic Al; face-centred cubic Au), so those energies are lower in a crystal that is poor in that element, and the sites are not for one equilibrium. A binding energy is that gained when an interstitial guest meets a vacancy that is already there. A solubility is the guests per host atom in equilibrium with 1 bar of each named gas, for an ideal gas and guests that don't meet. Above about −2 it only says how far the guest's activity must fall for the solution to be dilute, and any compound that the guest forms with the host would cap it. Values at a temperature count the guest's own harmonic vibrations and its equivalent places, but not the host's vibrations, expansion, melting or changes of phase, which can be worth a decade or two. A relaxation volume is the defect's swelling of the crystal at a fixed shape: the rise in the cell's pressure times its volume, over the bulk modulus for an even scaling of the perfect crystal. A free crystal's can differ much where the crystal is anisotropic or its atoms shift under pressure, and a small one even in sign. The strain energy is roughly what the even swelling would release, and hasn't been taken off.", "known_errors": "We found no sound measurement for this sort of guest and host, so these values are unchecked. In tests, a still finer mesh moved solution and binding energies by up to 0.07 eV (6%) in eight cases, harder datasets at 600 eV by up to 0.04 eV (1%) in six, and a self-consistent density moved five solution energies by up to 0.03 eV (1%). Seventeen metals' vacancies were within 3% of a second program's. The fine mesh's own correction can be 0.6 eV (20 to 60%), so the other methods, which borrow it, aren't wholly independent. The cell's size wasn't tested. Relaxation volumes come from the coarse mesh, and were up to 12% off for five interstitials, and probably about 20% for copper's vacancy, though one doubtful test gave 50%.", "doubts": ["Some of these results are doubtful; see the notes after them."], "host": {"name": "AuAl₂", "structure": "fluorite", "space_group": "Fm-3m (225)", "r²SCAN lattice constants, Å": [6.005, 6.005, 6.005], "r²SCAN bulk modulus, under a uniform stretch with no relaxation, GPa": 119, "supercell": "96 sites, about 12 Å or more from their images", "formation energy, eV per atom": {"r²SCAN": -0.49, "r²SCAN+rVV10": -0.47, "PBEsol": -0.46, "RPBE": -0.42}, "r²SCAN mean Bader charges, e": {"Au": -3.61, "Al": 1.81}}, "forms": {"as an interstitial": {"solution energy, eV": {"from α-rhombohedral B": {"static": {"r²SCAN": 2.8, "r²SCAN+rVV10": 2.7, "PBEsol": 2.64, "RPBE": 2.77}}, "from B₂H₆, leaving H₂": {"static": {"r²SCAN": 2.92, "r²SCAN+rVV10": 2.73, "PBEsol": 2.69, "RPBE": 2.91}, "with zero-point energies": {"r²SCAN": 2.54, "r²SCAN+rVV10": 2.36, "PBEsol": 2.32, "RPBE": 2.54}}}, "agreement": "r²SCAN, r²SCAN+rVV10, PBEsol and RPBE put the static solution energy from α-rhombohedral B from 2.64 to 2.80 eV, a spread of 6% of r²SCAN's value.", "log₁₀ of the solubility in this form": {"under B₂H₆ and H₂": {"100 °C": {"r²SCAN": -30.4, "r²SCAN+rVV10": -27.9, "PBEsol": -27.4, "RPBE": -30.4}, "400 °C": {"r²SCAN": -14.2, "r²SCAN+rVV10": -12.8, "PBEsol": -12.5, "RPBE": -14.1}, "800 °C": {"r²SCAN": -6.4, "r²SCAN+rVV10": -5.6, "PBEsol": -5.5, "RPBE": -6.4}}}, "r²SCAN's lowest form": {"form": "The guest is on a site of Au, 0.19 Å from its centre. An atom of Au (3.4 Å from the guest) lies off the sites, or shares one.", "guest's nearest atoms' distances, Å": {"Al": [2.39, 2.39, 2.39, 2.39, 2.55, 2.55, 2.55, 2.55]}, "guest's Bader charge, e": -2.89, "guest's Bader volume, Å³": 24.9, "quanta of the guest's vibrations, meV": [40, 40, 43], "relaxation volume, Å³": -5.3, "strain energy of the fixed cell, eV": 0.01, "atoms around the guest (x y z from it, Å)": "Al 1.42 1.29 1.42; Al -1.42 1.29 1.42; Al 1.42 1.29 -1.42; Al -1.42 1.29 -1.42; Al 1.44 -1.53 1.44; Al -1.44 -1.53 1.44; Al 1.44 -1.53 -1.44; Al -1.44 -1.53 -1.44; Au 0.00 -3.35 0.00"}, "other low forms": [{"static energy over that form, eV": {"r²SCAN": 0.14, "r²SCAN+rVV10": 0.26, "PBEsol": 0.39, "RPBE": 0.08}, "in r²SCAN": {"form": "The guest lies 1.4 Å from the nearest site, which is one of Au.", "guest's nearest atoms' distances, Å": {"Au": [2.05], "Al": [2.17, 2.17, 2.17, 2.17]}, "guest's Bader charge, e": -1.91, "guest's Bader volume, Å³": 19.0, "quanta of the guest's vibrations, meV": [66, 66, 67], "relaxation volume, Å³": 11.0, "strain energy of the fixed cell, eV": 0.03, "atoms around the guest (x y z from it, Å)": "Au 0.00 2.05 0.00; Al 1.53 -0.19 1.53; Al -1.53 -0.19 1.53; Al 1.53 -0.19 -1.53; Al -1.53 -0.19 -1.53; Au 0.00 -1.65 -3.06; Au 0.00 -1.65 3.06; Au -3.06 -1.65 0.00; Au 3.06 -1.65 0.00"}}]}, "at the Al vacancy": {"lone vacancy's formation energy, eV": {"r²SCAN": 1.92, "r²SCAN+rVV10": 2.01, "PBEsol": 1.94, "RPBE": 1.5}, "solution energy, with the making of the vacancy, eV": {"from α-rhombohedral B": {"static": {"r²SCAN": 2.48, "r²SCAN+rVV10": 2.45, "PBEsol": 2.35, "RPBE": 2.2}}, "from B₂H₆, leaving H₂": {"static": {"r²SCAN": 2.61, "r²SCAN+rVV10": 2.48, "PBEsol": 2.4, "RPBE": 2.33}, "with zero-point energies": {"r²SCAN": 2.23, "r²SCAN+rVV10": 2.11, "PBEsol": 2.03, "RPBE": 1.97}}}, "binding energy, eV": {"static": {"r²SCAN": 2.24, "r²SCAN+rVV10": 2.26, "PBEsol": 2.23, "RPBE": 2.07}, "with zero-point energies": {"r²SCAN": 2.23, "r²SCAN+rVV10": 2.26, "PBEsol": 2.23, "RPBE": 2.07}}, "agreement": "r²SCAN, r²SCAN+rVV10, PBEsol and RPBE put the static binding energy from 2.07 to 2.26 eV, a spread of 8% of r²SCAN's value.", "log₁₀ of the vacancies per host atom that would trap half of the guests": {"100 °C": {"r²SCAN": -30.4, "r²SCAN+rVV10": -30.8, "PBEsol": -30.4, "RPBE": -28.2}, "400 °C": {"r²SCAN": -17.0, "r²SCAN+rVV10": -17.2, "PBEsol": -16.9, "RPBE": -15.7}, "800 °C": {"r²SCAN": -10.7, "r²SCAN+rVV10": -10.8, "PBEsol": -10.7, "RPBE": -9.9}}, "in r²SCAN": {"form": "The guest is on a site of Au, 0.21 Å from its centre. An atom of Au (2.3 Å from the guest) stands on a site of Al.", "guest's nearest atoms' distances, Å": {"Al": [2.3, 2.38, 2.38, 2.38, 2.54, 2.54, 2.54], "Au": [2.33]}, "guest's Bader charge, e": -2.45, "guest's Bader volume, Å³": 22.0, "quanta of the guest's vibrations, meV": [39, 39, 55], "relaxation volume, Å³": -12.6, "strain energy of the fixed cell, eV": 0.03, "atoms around the guest (x y z from it, Å)": "Al 1.33 1.33 1.33; Au -1.35 -1.35 -1.35; Al 1.31 1.31 -1.50; Al -1.50 1.31 1.31; Al 1.31 -1.50 1.31; Al -1.56 1.26 -1.56; Al 1.26 -1.56 -1.56; Al -1.56 -1.56 1.26"}}, "at the Au vacancy": {"lone vacancy's formation energy, eV": {"r²SCAN": 3.09, "r²SCAN+rVV10": 3.07, "PBEsol": 2.85, "RPBE": 2.63}, "solution energy, with the making of the vacancy, eV": {"from α-rhombohedral B": {"static": {"r²SCAN": 2.02, "r²SCAN+rVV10": 1.95, "PBEsol": 2.11, "RPBE": 2.08}}, "from B₂H₆, leaving H₂": {"static": {"r²SCAN": 2.15, "r²SCAN+rVV10": 1.99, "PBEsol": 2.16, "RPBE": 2.22}, "with zero-point energies": {"r²SCAN": 1.77, "r²SCAN+rVV10": 1.61, "PBEsol": 1.79, "RPBE": 1.85}}}, "binding energy, eV": {"static": {"r²SCAN": 3.86, "r²SCAN+rVV10": 3.81, "PBEsol": 3.38, "RPBE": 3.32}, "with zero-point energies": {"r²SCAN": 3.86, "r²SCAN+rVV10": 3.81, "PBEsol": 3.38, "RPBE": 3.32}}, "agreement": "r²SCAN, r²SCAN+rVV10, PBEsol and RPBE put the static binding energy from 3.32 to 3.86 eV, a spread of 14% of r²SCAN's value.", "log₁₀ of the vacancies per host atom that would trap half of the guests": {"100 °C": {"r²SCAN": -51.9, "r²SCAN+rVV10": -51.2, "PBEsol": -45.3, "RPBE": -44.5}, "400 °C": {"r²SCAN": -28.6, "r²SCAN+rVV10": -28.3, "PBEsol": -25.0, "RPBE": -24.5}, "800 °C": {"r²SCAN": -17.8, "r²SCAN+rVV10": -17.6, "PBEsol": -15.6, "RPBE": -15.3}}, "in r²SCAN": {"form": "The guest is on a site of Au, 0.0 Å from its centre.", "guest's nearest atoms' distances, Å": {"Al": [2.46, 2.46, 2.46, 2.46, 2.46, 2.46, 2.46, 2.46]}, "guest's Bader charge, e": -2.96, "guest's Bader volume, Å³": 25.7, "quanta of the guest's vibrations, meV": [41, 41, 41], "relaxation volume, Å³": -16.8, "strain energy of the fixed cell, eV": 0.06, "atoms around the guest (x y z from it, Å)": "Al -1.42 -1.42 -1.42; Al -1.42 1.42 -1.42; Al 1.42 -1.42 -1.42; Al 1.42 1.42 -1.42; Al -1.42 -1.42 1.42; Al -1.42 1.42 1.42; Al 1.42 -1.42 1.42; Al 1.42 1.42 1.42"}}}, "notes_on_the_results": {"doubts": ["In the lowest interstitial at least one of the host's atoms has left its own site, which may take a high barrier. The values assume that such an atom stays near, though it may go off altogether and leave the guest with a vacancy."]}, "run_times": ["a perfect crystal, relaxed in r²SCAN in VASP, 5 runs (1 to 12 atoms): 50 to 417 s each on 32 vCPUs (AMD EPYC, Intel Xeon).", "a perfect crystal, relaxed in PBEsol in VASP, 4 runs (1 to 12 atoms): 27 to 209 s each on 32 vCPUs (AMD EPYC, Intel Xeon).", "a perfect crystal, relaxed in RPBE in VASP, 4 runs (1 to 12 atoms): 27 to 324 s each on 32 vCPUs (AMD EPYC).", "a perfect crystal, relaxed in r²SCAN+rVV10 in VASP, 4 runs (1 to 12 atoms): 52 to 400 s each on 32 vCPUs (AMD EPYC, Intel Xeon).", "a reference gas, relaxed in r²SCAN in VASP, with its vibrations, 2 runs (2 to 8 atoms): 197 to 926 s each on 16 vCPUs (AMD EPYC).", "a reference gas, relaxed in PBEsol in VASP, with its vibrations, 2 runs (2 to 8 atoms): 195 to 347 s each on 16 vCPUs (AMD EPYC).", "a reference gas, relaxed in RPBE in VASP, with its vibrations, 2 runs (2 to 8 atoms): 90 to 338 s each on 16 vCPUs (AMD EPYC).", "a reference gas, relaxed in r²SCAN+rVV10 in VASP, with its vibrations, 2 runs (2 to 8 atoms): 550 to 2,376 s each on 16 vCPUs (AMD EPYC).", "single points in r²SCAN and r²SCAN+rVV10 in VASP, with Bader charges by critic2, and r²SCAN's levels on the fine mesh, 10 runs (95 to 97 atoms): 1,132 to 2,680 s each on 32 vCPUs (AMD EPYC, Intel Xeon).", "a PBEsol single point in VASP, on the coarse mesh, 10 runs (95 to 97 atoms): 206 to 371 s each on 16 vCPUs (AMD EPYC, Intel Xeon).", "a RPBE single point in VASP, on the coarse mesh, 10 runs (95 to 97 atoms): 264 to 418 s each on 16 vCPUs (AMD EPYC, Intel Xeon).", "a search for forms and paths with the learned potential PET-MAD-S 1.6, which only proposes structures (97 atoms): 1,572 s on 8 vCPUs (Intel Xeon).", "a search for forms and paths with the learned potential PET-OMat-S 1.0, which only proposes structures (97 atoms): 471 s on 8 vCPUs (AMD EPYC).", "the choice of the next runs, with any further paths from the learned potential PET-MAD-S 1.6, 16 runs: 3 to 65 s each on 4 vCPUs (AMD EPYC, Intel Xeon).", "a r²SCAN single point in VASP, to screen a proposed structure, 76 runs (95 to 97 atoms): 240 to 681 s each on 16 vCPUs (AMD EPYC, Intel Xeon).", "a r²SCAN relaxation in VASP, with the guest's force constants, 9 runs (96 to 97 atoms): 907 to 2,161 s each on 32 vCPUs (AMD EPYC, Intel Xeon).", "a r²SCAN search for a saddle in VASP, with the guest's force constants and a descent to its ends, 12 runs (97 atoms): 497 to 4,647 s each on 32 vCPUs (AMD EPYC, Intel Xeon).", "a r²SCAN search for a saddle in VASP, from an elastic band, with the guest's force constants and a descent to its ends, 6 runs (97 atoms): 2,490 to 5,423 s each on 32 vCPUs (AMD EPYC, Intel Xeon).", "PBEsol single points in VASP, with and without spin, 4 runs (96 to 97 atoms): 520 to 737 s each on 16 vCPUs (AMD EPYC, Intel Xeon).", "a search for single sites' forms with the learned potential PET-MAD-S 1.6, which only proposes structures, 2 runs (95 atoms): 153 to 344 s each on 4 vCPUs (AMD EPYC, Intel Xeon).", "a search for single sites' forms with the learned potential PET-OMat-S 1.0, which only proposes structures, 2 runs (95 atoms): 200 to 285 s each on 4 vCPUs (AMD EPYC).", "a r²SCAN relaxation in VASP, 2 runs (95 atoms): 561 to 625 s each on 32 vCPUs (AMD EPYC).", "a search for the guest's forms at a vacancy with the learned potential PET-MAD-S 1.6, which only proposes structures, 4 runs (96 atoms): 103 to 203 s each on 8 vCPUs (AMD EPYC, Intel Xeon).", "a search for the guest's forms at a vacancy with the learned potential PET-OMat-S 1.0, which only proposes structures, 2 runs (96 atoms): 104 to 127 s each on 8 vCPUs (AMD EPYC, Intel Xeon)."]}